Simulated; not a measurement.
{"formula": "Ni6In2C", "space_group": "Fm-3m", "property": "plasma frequency and Fermi velocity", "method": {"name": "r²SCAN", "program": "The DFT code and BoltzTraP2 26.3.1", "known_error": "In our tests on 28 metals, its plasma frequencies missed the measured ones by 13% in the median and were mostly too high, most of all in the magnets Fe and FeSn, at 1.7 and 2.6 times the measured."}, "notes": ["BoltzTraP2 interpolated the bands from 73 irreducible k-points. The sums over the Fermi surface are at 300 K, without spin–orbit coupling. The plasma frequency is Drude's, unscreened. All electrons are taken to have one mean free path λ, which isn't calculated. Correlations that make electrons heavier are left out."], "caution": "The crystal's structure or ground state is in some doubt; see the notes after the results.", "structure": {"cell": {"a": 7.519}, "sites": [["Ni", "24e", 0.2523, 0, 0], ["In", "8c", 0.25, 0.25, 0.25], ["C", "4a", 0, 0, 0]], "relaxed_in": "r²SCAN", "starting_structure": "a guess, made by putting other elements into another crystal's structure, and relaxing or resizing it with learned potentials"}, "values": {"plasma_frequency_eV": 4.03, "rms_fermi_velocity_1e5_m_per_s": 3.04, "resistivity_times_mean_free_path_1e-16_ohm_m2": 10.3}, "ground_state": {"method": "r²SCAN", "program": "dft", "energy_above_hull_meV_per_atom": 0, "magnetic_order": "none"}, "notes_on_the_results": {"notes": ["On their own k-mesh, these sums have 0.79 states per eV and atom at the Fermi level.", "The remaining notes are on the crystal's structure and ground state.", "Learned potentials relaxed some other structures of this formula and put them higher, and DFT didn't calculate them, so one may still be lower."]}, "run_times": {"this_property": ["r²SCAN single point with band energies, 2 runs (9 atoms, 432 k-points): 9 s (bands at 73 k-points) and 10 s (bands at 35 k-points) on 4 vCPUs (AMD EPYC).", "r²SCAN single point with band energies (9 atoms, 432 k-points, bands at 320 k-points): 11 s on 16 vCPUs (AMD EPYC).", "BoltzTraP2, band interpolation and Boltzmann transport, 2 runs (9 atoms, 5 bands): 4 s (35 irreducible k-points) and 5 s (73 irreducible k-points) on 4 vCPUs (AMD EPYC).", "Together these used 4.8 vCPU-minutes."]}}